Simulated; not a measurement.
{"formula": "Cs2SnAs2Te6", "space_group": "P-3", "property": "orbital make-up of the electronic states", "method": {"name": "r²SCAN+rVV10, with Löwdin's projections of the states", "program": "our DFT code", "known_error": "In our tests on 61 crystals, our DFT code and VASP agreed within 0.05 eV on a centre and 1 point on a share nine times in ten, but another choice of orbitals often changes a share by 10 to 60% of itself, and typically moves a centre by 0.1 eV, or by 0.3 for an early metal's d and 0.7 for a metal's p."}, "notes": ["Our DFT code projects the states on free atoms' orbitals, made orthogonal by Löwdin's method, and our own script averages over energy, so counts and shares are approximate.", "A shell's centre is the mean energy of the middle 80% of its filled states, over all its element's atoms, and its marks are the means around their 10% and 90% points. Its count includes its share of the bonds, so a formally empty shell has one too.", "Energies are from the valence-band top, and states are counted down to −17 eV. A shell may have gaps between its marks, so its centre is a mean and needn't be a level. Weight in a distant band can pull a mark far out, and the centre too.", "The shares of the highest filled and the lowest empty state are means over any states that are degenerate with them. Those within 0.3 eV can differ, since a flatter band nearby can outweigh that state.", "The rest of the states lies in shells that aren't named, such as most elements' outer s, or in no orbital, as between the atoms. Most metals' empty p shells aren't projected on, so their neighbours' counts and shares take in part of that weight.", "The empty d shell of Cs isn't projected on, so the other atoms' shares take in part of that weight.", "These states are calculated without spin–orbit coupling, which would split Cs 5p, Sn 5p and Te 5p.", "The remaining notes are on the crystal's structure and ground state.", "Without spin–orbit coupling, a narrow gap in r²SCAN+rVV10 of a compound of Sb, Te, Hg or Tl can be too wide as well as too narrow."], "structure": {"cell": {"a": 7.769, "c": 8.241}, "sites": [["Cs", "2d", "1/3", "2/3", 0.3808], ["Sn", "1a", 0, 0, 0], ["As", "2d", "1/3", "2/3", 0.9279], ["Te", "6g", 0.1287, 0.332, 0.7711]], "relaxed_in": "r²SCAN+rVV10", "starting_structure": "a guess, made by putting other elements into a structure that a learned potential had relaxed, and scaling its cell"}, "values": {"filled_shells": {"Cs 5p": {"electrons_per_atom": 6.0, "centre_eV": -8.33, "lower_mark_eV": -8.6, "upper_mark_eV": -8.1}, "Sn 5s": {"electrons_per_atom": 1.4, "centre_eV": -7.59, "lower_mark_eV": -11.5, "upper_mark_eV": -4.8}, "Sn 5p": {"electrons_per_atom": 2.2, "centre_eV": -4.46, "lower_mark_eV": null, "upper_mark_eV": -1.6}, "As 4s": {"electrons_per_atom": 1.8, "centre_eV": -10.86, "lower_mark_eV": -13.0, "upper_mark_eV": -5.1}, "As 4p": {"electrons_per_atom": 3.2, "centre_eV": -3.42, "lower_mark_eV": -8.6, "upper_mark_eV": -1.3}, "Te 5s": {"electrons_per_atom": 1.8, "centre_eV": -10.46, "lower_mark_eV": -12.6, "upper_mark_eV": -6.6}, "Te 5p": {"electrons_per_atom": 4.4, "centre_eV": -1.84, "lower_mark_eV": -4.9, "upper_mark_eV": -0.4}}, "shares_within_0.3_eV_of_the_valence_band_top_percent": {"Te 5p": 93, "As 4p": 2, "As 4s": 1, "Sn 5p": 1, "the rest": 3}, "shares_within_0.3_eV_of_the_conduction_band_bottom_percent": {"Te 5p": 72, "Sn 5s": 15, "As 4s": 3, "Te 5s": 2, "As 4p": 2, "Sn 5p": 1, "the rest": 5}, "shares_of_the_highest_filled_state_percent": {"Te 5p": 94, "As 4p": 2, "As 4s": 1, "the rest": 2}, "shares_of_the_lowest_empty_state_percent": {"Te 5p": 78, "Sn 5s": 13, "Te 5s": 2, "the rest": 6}}, "ground_state": {"method": "r²SCAN+rVV10", "program": "our DFT code", "energy_above_hull_meV_per_atom": 49, "magnetic_order": "none"}, "notes_on_the_results": {"notes": ["Part of Sn 5p lies far down, among the s bands, which pull its lower mark down to −10.9 eV, so that isn't given as a value.", "The highest energy at which Cs 5p holds most of the states is −8.02 eV, and the next band begins 1.25 eV above that."]}, "run_times": {"this_property": ["Our DFT code, r²SCAN+rVV10 single point with density of states (11 atoms, 100 k-points, 567-point k-mesh for the density of states): 45 s on 16 vCPUs (Intel Xeon)."]}}